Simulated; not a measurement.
{"material": "R-3m KLaO₂(0001) on C2/c Ta₂O₅(110)", "family": "junctions of semiconductors and insulators", "design": {"substrate": "Ta2O5", "film": "KLaO2", "fit": 1}, "method": "One abrupt interface between two stoichiometric slabs in vacuum, at 0 K, with the film strained to the substrate. Indices are on the axes of each space group's standard setting. Each crystal was relaxed beforehand in r²SCAN+rVV10 in VASP. The learned potential PET-MAD ranked its faces and endings, and with D3 chose the arrangement, and but for magnetic metals and some other magnets set the film's thinning and inner displacements and each slab's far face, which DFT holds as they are. r²SCAN+rVV10 in our DFT code (PAW, 480 eV, dipole correction) relaxed up to 6 Å on each side of the interface, and the same atoms of each slab alone, for up to three pairs of endings. The values are those of the pair with the highest work of separation less the cost of its two cuts, which is the potential's less what the bare slabs gain in DFT. Band edges are those of the unstrained bulk crystals in HSE06, plus any spin–orbit shift from r²SCAN in VASP, lined up by the atoms' potentials in each slab's middle, and followed to the interface along any field there.", "check_against_measurements": {"summary": "The valence offsets were compared with published measurements on 103 pairs, whatever face was measured, and the conduction offsets on 40, many of them derived from measured gaps. They were 0.91 and 0.93 eV off (root mean square). Half of the valence offsets were within 0.38 eV, but 19 missed by over 1 eV, and the worst by 3.9 eV. Sorted afterwards, those with a face that is said to be made neutral by a partly filled plane, or with a warning of a field, did no better than predicting no change, and those with a gap of over 6 eV were about 1.2 eV off. The work and the dipole are unchecked. About a fifth of the library was added after this comparison: most of its magnets, ordered alloys and semimetals, every crystal of over 24 atoms, and those with Pr, Nd or a noble gas.", "properties": {"valence offset": {"bar": "missed, with a mean error in a change of 0.92 eV, against a bar of 0.35 and 1.76 for predicting no change", "least_change_taken_as_resolved": "0.95 eV"}, "conduction offset": {"bar": "missed, with a mean error in a change of 0.70 eV, against a bar of 0.35 and 1.42 for predicting no change", "least_change_taken_as_resolved": "0.95 eV"}}}, "known_limit": "Our DFT code often warns that a k-mesh, which is shifted off Γ, lacks the crystal's symmetry. For 107 bulk crystals with that warning, the HSE06 gaps were within 0.1 eV of VASP's. Its effect on the slabs is untested.", "warnings": ["This is the B form of Ta₂O₅, which is made under pressure, and not the form of usual films.", "Nothing tests how far the two crystals would react in time, or whether this interface could be grown. Other faces, endings or oxygen contents can give very different values."], "caution": "Some of these results are doubtful; see the notes after them.", "substrate": {"formula": "Ta2O5", "space_group": "C2/c", "lattice_lengths_A": [12.798, 4.838, 5.511], "face": "(110)", "cells_in_the_ending": 1, "outer_planes_before_relaxing": "TaO₂, O₂ at 1.0 Å, TaO at 1.4 Å, TaO at 2.2 Å", "on_the_relaxed_bare_face": "each element's outermost atom lies at a depth of 0.0 Å for O and 0.6 Å for Ta", "hse06_gap_eV": 4.69, "r2scan_rvv10_gap_without_spin_orbit_coupling_eV": 3.68, "spin_orbit_coupling_included": true, "bare_ionisation_energy_eV": 7.62, "bare_electron_affinity_eV": 2.94}, "film": {"formula": "KLaO2", "space_group": "R-3m", "lattice_lengths_A": [3.703, 3.703, 18.497], "face": "(0001)", "cells_in_the_ending": 2, "outer_planes_before_relaxing": "K, O₂ at 1.9 Å", "on_the_relaxed_bare_face": "each element's outermost atom lies at a depth of 0.0 Å for K, 1.5 Å for O and 2.6 Å for La", "note": "The lattice lengths are the unstrained crystal's, and the bare levels the strained film's.", "hse06_gap_eV": 5.13, "r2scan_rvv10_gap_without_spin_orbit_coupling_eV": 4.18, "spin_orbit_coupling_included": true, "bare_ionisation_energy_eV": 2.68, "bare_electron_affinity_eV": -2.45}, "fit": "6 cells of KLaO₂(0001) on 2 of Ta₂O₅(110), with [2-1-10] along [1-12], in 73.3 Å² and 184 atoms; the film is strained by +4.5% and −1.5% in the plane and −0.9% along its normal", "values": {"valence_offset_eV": 0.25, "conduction_offset_eV": 0.69, "work_of_separation_J_per_m2": 1.91, "shortest_distance_across_A": 1.93, "interface_dipole_eV": -4.69, "alignment": "staggered (type II), with the lower conduction edge in Ta₂O₅ and the higher valence edge in KLaO₂"}, "standard_errors": {}, "definitions": {"valence_offset_eV": "The film's valence edge less the substrate's.", "conduction_offset_eV": "The film's conduction edge less the substrate's.", "work_of_separation_J_per_m2": "The energy to part the interface into two relaxed slabs, with the film still strained.", "shortest_distance_across_A": "The shortest distance between an atom of the substrate and one of the film.", "interface_dipole_eV": "How far joining raises the film's levels against the substrate's, from where a common vacuum level puts them."}, "search": ["the learned potential PET-MAD, with D3's dispersion, relaxed 32 placings, and has a work of separation of 0.86 J/m² for this one", "Ta₂O₅ ends, before relaxing and in one cell of its face, in TaO₂, O₂ at 1.0 Å, TaO at 1.4 Å, TaO at 2.2 Å", "KLaO₂(0001) is made neutral by a partly filled outer plane, and ends, before relaxing and in 2 cells of its face, in K, O₂ at 1.9 Å"], "other_endings": [], "bonding": "shortest distance across 1.93 Å (O–Ta, the film's atom first); contacts within 1.17 times their covalent radii and 0.7 Å of both atoms' shortest: O–Ta 2.7 per nm² at 1.93–1.94 Å, K–O 20.5 per nm² at 2.34–2.95 Å, K–Ta 2.7 per nm² at 3.13–3.22 Å", "structure": {"cell_A": [[3.926, 6.655, 0.0], [-7.096, 6.655, 0.0], [0.0, 0.0, 50.4]], "symbols": "O Ta O O O Ta O O Ta O O O Ta O O Ta O O O Ta O O Ta O O O Ta O O Ta O O O Ta O O Ta O O O Ta O O Ta O O O Ta O O Ta O O O Ta O O Ta O O O Ta O O Ta O O O Ta O O Ta O O O Ta O O Ta O O O Ta O O Ta O O O Ta O O Ta O O O Ta O O Ta O O O Ta O O Ta O O O Ta O K O O La La O O K K O O La La O O K K O O La La O O K K O O La La O O K K O O La La O O K K O O La La O O K K O O La La O O K K O O La La O O K K O O La La O O K", "substrate_atoms": 112, "positions_from_the_learned_potential_A": [[1.06, 6.51, 6.71], [-4.95, 8.28, 7.36], [-5.01, 10.1, 6.84], [-0.37, 3.93, 7.76], [0.43, 1.41, 7.86], [1.29, 5.0, 7.95], [-3.76, 8.42, 8.72], [2.85, 5.63, 8.8], [-0.53, 2.69, 9.19], [0.14, 5.96, 9.28], [1.29, 3.52, 9.61], [-3.08, 10.51, 10.35], [-3.01, 12.66, 10.32], [-0.12, 1.19, 10.42], [-4.53, 8.22, 11.34], [-4.9, 10.09, 11.39], [2.3, 5.55, 11.44], [-0.46, 5.79, 12.12], [0.66, 3.41, 12.38], [-4.19, 6.85, 12.61], [-3.68, 10.27, 12.89], [-2.66, 7.56, 13.36], [-0.57, 4.32, 13.64], [-5.41, 7.76, 13.87], [1.22, 5.38, 14.13], [-3.12, 12.29, 14.78], [0.15, 1.09, 14.9], [-0.21, 2.97, 14.95], [-4.55, 9.96, 15.81], [2.19, 5.18, 15.86], [-3.22, 7.29, 15.98], [-5.98, 7.55, 16.63], [0.66, 5.17, 16.89], [-4.19, 8.61, 17.11], [-3.68, 12.02, 17.4], [-2.66, 9.32, 17.87], [-0.57, 6.08, 18.15], [1.68, 2.86, 18.38], [-4.29, 7.14, 18.64], [0.02, 0.74, 19.34], [0.14, 2.86, 19.34], [-0.22, 4.73, 19.45], [2.49, 5.08, 20.35], [-3.31, 6.91, 20.36], [-3.26, 9.08, 20.44], [1.06, 2.75, 21.16], [-4.89, 6.96, 21.44], [-4.22, 10.23, 21.6], [-2.14, 7.29, 21.97], [-2.58, 11.14, 22.14], [-6.02, 7.89, 22.67], [1.89, 4.88, 22.91], [-4.37, 9.01, 23.05], [0.24, 2.81, 23.91], [0.19, 4.64, 23.44], [-0.31, 6.44, 24.05], [-4.45, 6.51, 6.71], [0.56, 8.28, 7.36], [-3.42, 3.45, 6.84], [-1.96, 10.58, 7.76], [-1.15, 8.06, 7.86], [-4.22, 5.0, 7.95], [1.75, 8.42, 8.72], [-2.66, 5.63, 8.8], [-2.11, 9.35, 9.19], [-5.38, 5.96, 9.28], [-0.29, 10.18, 9.61], [-1.5, 3.86, 10.35], [-1.42, 6.01, 10.32], [-1.7, 7.84, 10.42], [0.98, 8.22, 11.34], [-3.31, 3.44, 11.39], [-3.21, 5.55, 11.44], [-5.98, 5.79, 12.12], [-0.93, 10.07, 12.38], [1.32, 6.85, 12.61], [-2.1, 3.61, 12.89], [2.85, 7.56, 13.36], [-2.15, 10.97, 13.64], [0.1, 7.76, 13.87], [-4.29, 5.38, 14.13], [-1.53, 5.64, 14.78], [-1.43, 7.75, 14.9], [-1.79, 9.63, 14.95], [-2.96, 3.3, 15.81], [-3.32, 5.18, 15.86], [2.29, 7.29, 15.98], [-0.46, 7.55, 16.63], [-4.85, 5.17, 16.89], [1.32, 8.61, 17.11], [-2.1, 5.37, 17.4], [-1.07, 2.66, 17.87], [-6.08, 6.08, 18.15], [0.1, 9.52, 18.38], [1.22, 7.14, 18.64], [-1.56, 7.39, 19.34], [-1.45, 9.52, 19.34], [-1.8, 11.38, 19.45], [-3.06, 5.07, 20.37], [2.21, 6.91, 20.36], [-1.68, 2.42, 20.45], [-0.54, 9.39, 21.17], [0.61, 6.95, 21.44], [-2.65, 3.57, 21.6], [-0.54, 0.63, 21.96], [-1.02, 4.51, 22.08], [-0.52, 7.88, 22.67], [-3.64, 4.85, 22.95], [1.11, 9.0, 23.06], [-1.35, 9.45, 24.01], [-1.4, 11.28, 23.52], [-5.81, 6.46, 24.06], [0.37, 7.87, 43.69], [0.3, 5.91, 41.96], [-1.69, 2.38, 42.14], [-3.47, 3.65, 41.03], [2.16, 6.93, 40.8], [0.36, 8.11, 39.68], [2.07, 4.66, 39.76], [-1.69, 2.5, 37.86], [0.27, 5.83, 37.86], [2.16, 6.93, 35.98], [-3.48, 3.61, 35.98], [2.07, 4.72, 34.8], [0.36, 8.05, 34.8], [-1.69, 2.51, 33.63], [0.27, 5.83, 33.63], [-3.48, 3.61, 31.75], [2.15, 6.94, 31.75], [0.34, 8.03, 30.02], [-1.61, 4.77, 29.95], [0.26, 5.8, 28.62], [-1.7, 2.51, 28.87], [-3.51, 3.56, 27.73], [2.12, 7.04, 27.64], [0.45, 8.32, 25.9], [0.12, 1.21, 43.69], [-3.12, 12.56, 41.96], [-5.11, 9.03, 42.14], [0.2, 3.65, 41.03], [-5.19, 6.93, 40.8], [0.11, 1.45, 39.68], [-1.35, 11.32, 39.76], [-5.11, 9.16, 37.86], [-3.15, 12.48, 37.86], [-5.19, 6.93, 35.98], [0.19, 3.61, 35.98], [-1.35, 11.38, 34.8], [0.11, 1.39, 34.8], [-5.12, 9.16, 33.63], [-3.15, 12.49, 33.63], [0.19, 3.61, 31.75], [-5.19, 6.94, 31.75], [0.1, 1.37, 30.01], [2.06, 4.75, 29.93], [-3.16, 12.42, 28.66], [-5.12, 9.15, 28.78], [0.14, 3.54, 27.71], [-5.21, 7.02, 27.59], [0.01, 1.33, 26.01], [-3.3, 7.87, 43.69], [-3.37, 5.91, 41.96], [-1.44, 9.03, 42.14], [-3.22, 10.3, 41.03], [-1.51, 6.93, 40.8], [-3.31, 8.11, 39.68], [-1.61, 4.66, 39.76], [-1.44, 9.16, 37.86], [-3.4, 5.83, 37.86], [-1.52, 6.93, 35.98], [-3.23, 10.26, 35.98], [-1.6, 4.72, 34.8], [-3.32, 8.05, 34.8], [-1.44, 9.16, 33.63], [-3.4, 5.83, 33.63], [-3.23, 10.27, 31.75], [-1.52, 6.94, 31.75], [-3.34, 8.04, 29.99], [-1.38, 11.42, 29.94], [-3.41, 5.8, 28.61], [-1.46, 9.15, 28.8], [-3.26, 10.22, 27.66], [-1.54, 7.05, 27.6], [-3.32, 8.21, 25.65]], "relaxed_positions_A": [[1.06, 6.51, 6.71], [-4.95, 8.28, 7.36], [-5.01, 10.1, 6.84], [-0.37, 3.93, 7.76], [0.43, 1.41, 7.86], [1.29, 5.0, 7.95], [-3.76, 8.42, 8.72], [2.85, 5.63, 8.8], [-0.53, 2.69, 9.19], [0.14, 5.96, 9.28], [1.29, 3.52, 9.61], [-3.08, 10.51, 10.35], [-3.01, 12.66, 10.32], [-0.12, 1.19, 10.42], [-4.53, 8.22, 11.34], [-4.9, 10.09, 11.39], [2.3, 5.55, 11.44], [-0.46, 5.79, 12.12], [0.66, 3.41, 12.38], [-4.19, 6.85, 12.61], [-3.68, 10.27, 12.89], [-2.66, 7.56, 13.36], [-0.57, 4.32, 13.64], [-5.41, 7.76, 13.87], [1.22, 5.38, 14.13], [-3.12, 12.29, 14.78], [0.15, 1.09, 14.9], [-0.21, 2.97, 14.95], [-4.55, 9.96, 15.81], [2.19, 5.18, 15.86], [-3.22, 7.29, 15.98], [-5.98, 7.55, 16.63], [0.66, 5.17, 16.89], [-4.19, 8.61, 17.11], [-3.68, 12.02, 17.4], [-2.66, 9.32, 17.87], [-0.57, 6.08, 18.15], [1.68, 2.86, 18.38], [-4.29, 7.14, 18.64], [0.04, 0.74, 19.28], [0.14, 2.86, 19.39], [-0.22, 4.73, 19.45], [2.53, 5.03, 20.39], [-3.32, 6.85, 20.36], [-3.23, 9.05, 20.47], [1.05, 2.71, 21.14], [-4.87, 6.87, 21.38], [-4.24, 10.19, 21.63], [-2.15, 7.11, 21.91], [-2.77, 11.05, 22.48], [-5.99, 7.79, 22.73], [1.76, 4.62, 23.1], [-4.36, 8.84, 23.02], [0.2, 2.45, 23.93], [0.23, 4.38, 24.03], [-0.2, 6.42, 23.98], [-4.45, 6.51, 6.71], [0.56, 8.28, 7.36], [-3.42, 3.45, 6.84], [-1.96, 10.58, 7.76], [-1.15, 8.06, 7.86], [-4.22, 5.0, 7.95], [1.75, 8.42, 8.72], [-2.66, 5.63, 8.8], [-2.11, 9.35, 9.19], [-5.38, 5.96, 9.28], [-0.29, 10.18, 9.61], [-1.5, 3.86, 10.35], [-1.42, 6.01, 10.32], [-1.7, 7.84, 10.42], [0.98, 8.22, 11.34], [-3.31, 3.44, 11.39], [-3.21, 5.55, 11.44], [-5.98, 5.79, 12.12], [-0.93, 10.07, 12.38], [1.32, 6.85, 12.61], [-2.1, 3.61, 12.89], [2.85, 7.56, 13.36], [-2.15, 10.97, 13.64], [0.1, 7.76, 13.87], [-4.29, 5.38, 14.13], [-1.53, 5.64, 14.78], [-1.43, 7.75, 14.9], [-1.79, 9.63, 14.95], [-2.96, 3.3, 15.81], [-3.32, 5.18, 15.86], [2.29, 7.29, 15.98], [-0.46, 7.55, 16.63], [-4.85, 5.17, 16.89], [1.32, 8.61, 17.11], [-2.1, 5.37, 17.4], [-1.07, 2.66, 17.87], [-6.08, 6.08, 18.15], [0.1, 9.52, 18.38], [1.22, 7.14, 18.64], [-1.55, 7.38, 19.3], [-1.43, 9.51, 19.4], [-1.8, 11.38, 19.45], [-3.02, 5.01, 20.44], [2.23, 6.88, 20.37], [-1.64, 2.46, 20.5], [-0.54, 9.35, 21.15], [0.62, 6.82, 21.3], [-2.63, 3.57, 21.74], [-0.51, 0.53, 21.9], [-1.24, 4.34, 22.74], [-0.52, 7.71, 22.62], [-3.82, 4.54, 23.31], [1.16, 8.72, 22.92], [-1.38, 9.05, 23.85], [-1.61, 10.97, 23.94], [-5.81, 6.42, 24.02], [1.1, 8.74, 42.57], [1.03, 6.78, 40.85], [-0.96, 3.25, 41.03], [-2.74, 4.52, 39.92], [2.89, 7.81, 39.68], [1.09, 8.98, 38.57], [2.8, 5.54, 38.64], [-0.96, 3.38, 36.74], [1.01, 6.7, 36.74], [2.89, 7.81, 34.86], [-2.75, 4.48, 34.86], [2.8, 5.59, 33.69], [1.09, 8.92, 33.69], [-0.96, 3.38, 32.51], [1.0, 6.71, 32.51], [-2.75, 4.49, 30.63], [2.89, 7.81, 30.63], [1.12, 8.91, 28.9], [-0.75, 5.51, 28.9], [1.0, 6.69, 27.62], [-0.97, 3.34, 27.69], [-2.77, 4.54, 26.79], [2.78, 7.85, 26.63], [0.95, 9.25, 25.19], [0.85, 2.09, 42.57], [-2.39, 13.44, 40.85], [-4.38, 9.9, 41.03], [0.94, 4.52, 39.92], [-4.45, 7.81, 39.68], [0.84, 2.33, 38.57], [-0.62, 12.19, 38.64], [-4.38, 10.03, 36.74], [-2.41, 13.36, 36.74], [-4.46, 7.81, 34.86], [0.93, 4.48, 34.86], [-0.62, 12.25, 33.69], [0.84, 2.27, 33.69], [-4.38, 10.03, 32.51], [-2.42, 13.36, 32.51], [0.92, 4.49, 30.63], [-4.46, 7.81, 30.63], [0.97, 2.28, 28.58], [2.89, 5.41, 28.43], [-2.34, 13.37, 27.25], [-4.34, 9.9, 27.35], [0.62, 4.5, 25.92], [-4.32, 7.75, 26.57], [-1.43, 0.12, 24.25], [-2.57, 8.74, 42.57], [-2.64, 6.78, 40.85], [-0.7, 9.9, 41.03], [-2.49, 11.18, 39.92], [-0.78, 7.81, 39.68], [-2.58, 8.98, 38.57], [-0.87, 5.54, 38.64], [-0.7, 10.03, 36.74], [-2.67, 6.7, 36.74], [-0.78, 7.81, 34.86], [-2.49, 11.14, 34.86], [-0.87, 5.59, 33.69], [-2.58, 8.92, 33.69], [-0.71, 10.03, 32.51], [-2.67, 6.71, 32.51], [-2.5, 11.14, 30.63], [-0.79, 7.81, 30.63], [-2.7, 9.05, 28.81], [-0.77, 12.28, 28.81], [-2.64, 6.67, 27.76], [-0.72, 10.04, 27.79], [-2.12, 11.01, 25.82], [-0.8, 7.87, 26.86], [-3.08, 6.9, 24.41]], "largest_force_eV_per_A": 0.069}, "notes_on_the_results": {"warnings": ["Alone, the slab of KLaO₂ has states deep in its gap, as a face that isn't fully reconstructed does. Its bare levels, the dipole and the work may therefore be far from a real surface's, and so may the line-up where the crystals hardly bond.", "The joined cell has rearranged, moving an atom of K in KLaO₂ by 3.1 Å, and another search could end elsewhere."]}, "run_times": ["structure search with the learned potential PET-MAD and D3 (184 atoms): 407 s on 16 vCPUs (Intel Xeon).", "r²SCAN+rVV10 potentials and edges of a bulk crystal in our DFT code, 2 runs (4 to 14 atoms): 4 to 9 s each on 16 vCPUs (AMD EPYC, Intel Xeon).", "HSE06 band edges of a bulk crystal in our DFT code, 2 runs (4 to 14 atoms): 6 to 10 s each on 16 vCPUs (AMD EPYC).", "r²SCAN+rVV10 relaxation of a slab in our DFT code (184 atoms): 3,063 s on 16 vCPUs (Intel Xeon).", "r²SCAN+rVV10 relaxation of a slab in our DFT code, 4 runs (72 to 184 atoms): 76 to 1,096 s each on 16 vCPUs (AMD EPYC, Intel Xeon).", "r²SCAN+rVV10 single point of a slab in our DFT code, 3 runs (72 to 184 atoms): 47 to 226 s each on 16 vCPUs (AMD EPYC, Intel Xeon)."]}